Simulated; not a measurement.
{"material": "amorphous Mg₄₆Si₄₄Ti₁₀ oxide", "family": "silicate, aluminate and oxynitride glasses", "design": {"Al": 0, "Mg": 46, "Sr": 0, "La": 0, "Y": 0, "Sc": 0, "Ta": 0, "Ti": 10, "nitrogen": 0}, "nominal_atomic_percent": {"Mg": 18.11, "Si": 17.32, "Ti": 3.94, "O": 60.63}, "method": "One small cell of this glass, which a learned potential quenched from the melt. r²SCAN in the DFT code relaxed the atoms without spin, in a cell whose volume the potential had set, and HSE06 was run on the result. A gap lies between a cell's highest filled and lowest empty levels at Γ, so tail and defect states count. The formation energy is from the elements' crystals and O₂ and N₂ molecules, with no correction. The quench is many orders of magnitude faster than any real melt's, and the glass has no hydrogen or pores, so a deposited film may be denser or lighter. This composition may crystallise or unmix when it is really melted.", "check_against_measurements": "None of these values has been checked against measurements.", "atoms_in_the_cell": {"Mg": 15, "O": 49, "Si": 14, "Ti": 3}, "shows_crystalline_order": false, "formation_energy_ev_per_atom": -2.948, "r2scan_gap_ev": 2.715, "hse06_gap_ev": 4.159, "relaxation": {"converged": true, "steps": 7, "energy_change_ev": -0.122, "largest_force_left_ev_per_angstrom": 0.043}, "structure_from_the_learned_potential": {"cubic_cell_side_angstrom": 10.073, "positions_angstrom": {"Mg": [[9.789, 0.057, 2.55], [3.783, 5.18, 0.254], [0.738, 8.08, 9.807], [2.761, 0.072, 8.003], [4.68, 9.162, 4.515], [4.644, 6.384, 6.017], [9.274, 0.963, 5.274], [6.522, 6.382, 0.197], [3.744, 7.254, 2.657], [3.561, 1.597, 5.753], [9.033, 4.279, 5.544], [6.878, 1.193, 3.629], [6.181, 0.086, 9.59], [1.343, 2.62, 0.131], [9.715, 5.05, 8.637]], "O": [[4.624, 9.452, 8.659], [8.312, 7.28, 4.35], [8.738, 1.867, 3.59], [7.494, 0.409, 8.168], [4.613, 6.83, 9.663], [5.565, 2.158, 1.986], [7.526, 6.809, 2.024], [7.661, 5.496, 8.885], [2.403, 8.247, 8.781], [7.76, 9.613, 2.701], [2.985, 1.055, 2.142], [9.264, 8.61, 8.917], [0.696, 4.119, 1.561], [5.871, 7.957, 5.658], [8.36, 8.742, 6.423], [3.429, 3.414, 3.032], [7.8, 3.298, 1.231], [0.052, 6.574, 2.469], [1.708, 5.157, 4.555], [5.572, 4.531, 0.651], [5.299, 5.013, 7.401], [8.667, 4.726, 3.599], [7.449, 6.077, 6.354], [0.595, 9.846, 4.417], [6.601, 8.539, 0.508], [4.861, 2.247, 7.174], [7.156, 1.243, 5.659], [5.484, 8.279, 2.934], [0.064, 1.699, 1.436], [0.181, 3.074, 8.622], [1.063, 9.203, 1.394], [3.505, 3.538, 5.519], [1.345, 7.589, 5.731], [2.249, 0.852, 9.786], [2.596, 5.98, 1.634], [2.2, 2.004, 7.247], [2.898, 9.804, 5.961], [2.884, 5.669, 6.849], [7.531, 3.624, 7.01], [0.555, 6.128, 9.996], [10.041, 2.669, 5.923], [0.164, 5.424, 6.722], [3.587, 8.854, 0.952], [6.203, 2.123, 9.51], [4.718, 1.147, 4.111], [9.96, 0.606, 7.31], [2.932, 8.5, 3.851], [2.999, 3.86, 9.142], [4.219, 5.778, 4.159]], "Si": [[3.877, 8.254, 9.477], [6.845, 8.405, 2.092], [8.663, 6.281, 3.12], [0.577, 2.179, 7.327], [3.205, 4.516, 4.249], [8.794, 9.565, 7.791], [7.462, 7.592, 5.701], [2.41, 10.031, 1.057], [1.003, 5.716, 1.433], [1.499, 5.993, 6.007], [1.852, 8.955, 4.962], [6.271, 3.085, 0.73], [6.927, 5.056, 7.528], [4.137, 1.957, 2.796]], "Ti": [[3.667, 3.844, 7.482], [6.66, 1.914, 7.246], [9.267, 3.03, 2.266]]}}, "structure_relaxed_by_dft": {"cubic_cell_side_angstrom": 10.073, "positions_angstrom": {"Mg": [[9.775, 0.055, 2.513], [3.77, 5.196, 0.244], [0.719, 8.086, 9.826], [2.748, 0.057, 8.028], [4.675, 9.152, 4.518], [4.66, 6.373, 6.003], [9.338, 0.983, 5.238], [6.527, 6.39, 0.185], [3.73, 7.279, 2.617], [3.524, 1.581, 5.773], [9.079, 4.305, 5.533], [6.888, 1.199, 3.588], [6.158, 0.092, 9.561], [1.324, 2.59, 0.092], [9.716, 5.049, 8.646]], "O": [[4.61, 9.426, 8.642], [8.316, 7.32, 4.356], [8.766, 1.856, 3.551], [7.471, 0.45, 8.133], [4.61, 6.834, 9.673], [5.577, 2.171, 2.064], [7.538, 6.817, 2.024], [7.665, 5.473, 8.884], [2.382, 8.251, 8.811], [7.754, 9.616, 2.686], [2.996, 1.036, 2.179], [9.251, 8.711, 8.981], [0.708, 4.093, 1.542], [5.877, 7.958, 5.666], [8.351, 8.727, 6.467], [3.417, 3.406, 3.054], [7.775, 3.322, 1.242], [0.051, 6.559, 2.488], [1.689, 5.136, 4.575], [5.547, 4.542, 0.687], [5.327, 5.005, 7.41], [8.652, 4.748, 3.635], [7.457, 6.071, 6.349], [0.602, 9.827, 4.405], [6.594, 8.545, 0.502], [4.911, 2.222, 7.138], [7.2, 1.248, 5.611], [5.482, 8.278, 2.93], [0.008, 1.686, 1.35], [0.185, 3.083, 8.595], [1.076, 9.216, 1.407], [3.469, 3.522, 5.536], [1.359, 7.576, 5.74], [2.275, 0.86, 9.814], [2.574, 5.989, 1.62], [2.206, 1.977, 7.274], [2.881, 9.783, 5.979], [2.904, 5.665, 6.844], [7.571, 3.621, 6.984], [0.519, 6.132, 10.016], [0.017, 2.692, 5.89], [0.174, 5.428, 6.742], [3.598, 8.851, 0.957], [6.14, 2.107, 9.579], [4.703, 1.137, 4.155], [9.945, 0.624, 7.275], [2.934, 8.487, 3.854], [3.025, 3.863, 9.091], [4.2, 5.764, 4.167]], "Si": [[3.864, 8.251, 9.479], [6.843, 8.407, 2.083], [8.655, 6.287, 3.141], [0.586, 2.191, 7.308], [3.191, 4.509, 4.27], [8.784, 9.6, 7.798], [7.466, 7.595, 5.714], [2.428, 10.028, 1.074], [0.983, 5.697, 1.439], [1.505, 5.983, 6.016], [1.854, 8.939, 4.96], [6.239, 3.09, 0.764], [6.956, 5.042, 7.517], [4.133, 1.952, 2.843]], "Ti": [[3.711, 3.857, 7.467], [6.698, 1.917, 7.173], [9.264, 2.998, 2.211]]}}, "run_times": ["a learned potential's quench at 7 K/ps in LAMMPS, 4 melts to a run, 4 runs (399 to 401 atoms): 4,148 to 4,260 s each on 4 vCPUs (AMD EPYC).", "a learned potential's quench of 6 small cells in LAMMPS (81 atoms): 193 s on 4 vCPUs (AMD EPYC).", "r²SCAN relaxation, 6 runs (79 to 81 atoms): 20 to 64 s each on 16 vCPUs (AMD EPYC, Intel Xeon).", "r²SCAN single point, 6 runs (79 to 81 atoms): 6 to 14 s each on 16 vCPUs (AMD EPYC, Intel Xeon).", "HSE06 single point, 6 runs (79 to 81 atoms): 17 to 49 s each on 16 vCPUs (AMD EPYC, Intel Xeon)."]}